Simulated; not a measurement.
{"material": "amorphous Mg₄₈Si₃₆Sr₁₆ oxynitride with 20% N", "family": "silicate, aluminate and oxynitride glasses", "design": {"Al": 0, "Mg": 48, "Sr": 16, "La": 0, "Y": 0, "Sc": 0, "Ta": 0, "Ti": 0, "nitrogen": 20}, "nominal_atomic_percent": {"Mg": 21.46, "Si": 16.1, "Sr": 7.15, "O": 44.23, "N": 11.06}, "method": "One small cell of this glass, which a learned potential quenched from the melt. r²SCAN in the DFT code relaxed the atoms without spin, in a cell whose volume the potential had set, and HSE06 was run on the result. A gap lies between a cell's highest filled and lowest empty levels at Γ, so tail and defect states count. The formation energy is from the elements' crystals and O₂ and N₂ molecules, with no correction. The quench is many orders of magnitude faster than any real melt's, and the glass has no hydrogen or pores, so a deposited film may be denser or lighter. This composition may crystallise, unmix or lose nitrogen when it is really melted.", "check_against_measurements": "None of these values has been checked against measurements.", "atoms_in_the_cell": {"Mg": 18, "N": 10, "O": 37, "Si": 14, "Sr": 6}, "shows_crystalline_order": false, "formation_energy_ev_per_atom": -2.564, "r2scan_gap_ev": 3.266, "hse06_gap_ev": 4.093, "relaxation": {"converged": true, "steps": 13, "energy_change_ev": -0.155, "largest_force_left_ev_per_angstrom": 0.041}, "structure_from_the_learned_potential": {"cubic_cell_side_angstrom": 10.305, "positions_angstrom": {"Mg": [[1.219, 0.952, 3.584], [8.251, 4.375, 1.079], [0.239, 8.335, 5.269], [0.445, 7.425, 8.101], [6.851, 10.068, 6.717], [10.128, 1.717, 0.862], [5.315, 7.777, 5.763], [0.74, 6.076, 2.316], [2.503, 2.088, 6.105], [10.023, 5.466, 5.532], [2.756, 6.175, 5.657], [7.413, 5.14, 8.742], [7.537, 1.965, 9.095], [4.964, 3.719, 6.717], [1.964, 9.671, 0.205], [9.375, 1.836, 6.591], [5.982, 4.918, 3.59], [3.25, 7.129, 2.796]], "N": [[0.999, 2.145, 7.478], [4.536, 6.715, 9.838], [9.794, 9.594, 3.851], [8.201, 5.53, 6.849], [9.744, 7.759, 1.522], [9.189, 3.652, 5.152], [0.361, 0.32, 9.566], [9.607, 1.874, 3.002], [3.048, 0.661, 9.188], [7.073, 7.677, 0.534]], "O": [[2.266, 5.97, 1.005], [6.389, 3.778, 5.399], [9.807, 4.602, 2.533], [9.227, 8.343, 9.148], [4.38, 3.723, 3.105], [7.15, 8.14, 6.553], [3.464, 4.24, 5.611], [9.006, 5.899, 9.919], [5.447, 10.111, 8.218], [3.716, 7.994, 4.536], [7.483, 3.711, 2.896], [8.051, 0.88, 5.202], [2.54, 0.07, 5.065], [6.492, 4.98, 0.312], [7.851, 3.029, 7.477], [9.038, 7.06, 4.885], [1.125, 10.114, 1.91], [1.514, 2.595, 10.269], [5.58, 4.996, 8.001], [5.516, 1.965, 9.626], [1.016, 6.641, 6.399], [1.988, 7.796, 9.264], [2.993, 4.951, 8.597], [0.224, 9.189, 7.172], [2.147, 2.615, 4.14], [5.273, 6.42, 2.207], [4.316, 10.278, 2.999], [2.327, 5.405, 3.718], [8.789, 2.883, 10.255], [4.051, 6.928, 7.053], [5.169, 9.805, 5.457], [3.273, 8.396, 1.115], [7.407, 0.143, 2.726], [1.278, 7.757, 3.354], [8.407, 0.404, 7.983], [4.28, 1.974, 7.137], [6.496, 6.498, 4.776]], "Si": [[8.691, 0.56, 3.68], [5.88, 6.468, 0.665], [2.966, 7.138, 0.108], [1.51, 1.495, 8.974], [9.054, 3.441, 3.445], [3.047, 3.957, 4.029], [9.691, 9.818, 8.471], [7.834, 3.993, 6.145], [3.888, 9.661, 4.412], [4.279, 5.9, 8.334], [7.735, 6.808, 5.859], [4.57, 1.146, 8.539], [8.735, 7.451, 0.19], [0.298, 8.823, 2.548]], "Sr": [[0.553, 4.304, 8.969], [5.412, 9.77, 0.742], [5.89, 1.722, 3.896], [7.584, 8.024, 3.046], [3.868, 3.728, 0.428], [2.957, 9.194, 7.334]]}}, "structure_relaxed_by_dft": {"cubic_cell_side_angstrom": 10.305, "positions_angstrom": {"Mg": [[1.251, 0.921, 3.656], [8.229, 4.33, 1.084], [0.295, 8.374, 5.237], [0.422, 7.44, 8.048], [6.871, 10.051, 6.765], [10.139, 1.674, 0.934], [5.332, 7.736, 5.775], [0.671, 6.093, 2.256], [2.476, 2.558, 6.34], [10.053, 5.499, 5.512], [2.787, 6.25, 5.581], [7.411, 5.225, 8.713], [7.571, 2.013, 9.11], [5.047, 3.743, 6.717], [1.942, 9.645, 0.228], [9.376, 1.852, 6.61], [6.019, 4.889, 3.593], [3.239, 7.017, 2.72]], "N": [[0.959, 2.21, 7.573], [4.502, 6.662, 9.833], [9.753, 9.565, 3.829], [8.239, 5.566, 6.847], [9.738, 7.806, 1.484], [9.217, 3.676, 5.146], [0.357, 0.309, 9.599], [9.634, 1.869, 3.038], [3.058, 0.694, 9.21], [7.059, 7.646, 0.547]], "O": [[2.238, 5.957, 0.976], [6.435, 3.777, 5.395], [9.784, 4.596, 2.506], [9.197, 8.343, 9.111], [4.389, 3.691, 3.137], [7.159, 8.148, 6.532], [3.491, 4.293, 5.64], [9.01, 5.91, 9.908], [5.416, 10.142, 8.2], [3.802, 7.823, 4.435], [7.487, 3.683, 2.894], [8.05, 0.892, 5.224], [2.415, 10.045, 4.93], [6.506, 4.963, 0.26], [7.88, 3.064, 7.485], [9.056, 7.079, 4.867], [1.145, 10.13, 1.937], [1.513, 2.592, 0.03], [5.595, 5.077, 7.953], [5.551, 1.992, 9.624], [1.051, 6.678, 6.353], [1.965, 7.791, 9.236], [3.001, 4.898, 8.526], [0.21, 9.223, 7.173], [2.212, 2.574, 4.286], [5.235, 6.334, 2.164], [4.346, 10.189, 2.98], [2.309, 5.338, 3.699], [8.835, 2.863, 10.288], [4.009, 6.967, 7.052], [5.056, 9.739, 5.477], [3.248, 8.361, 1.097], [7.383, 0.188, 2.753], [1.273, 7.73, 3.303], [8.404, 0.432, 8.014], [4.262, 2.046, 7.177], [6.524, 6.477, 4.766]], "Si": [[8.692, 0.57, 3.697], [5.868, 6.427, 0.644], [2.932, 7.127, 0.075], [1.495, 1.503, 9.038], [9.061, 3.434, 3.446], [3.07, 3.933, 4.061], [9.688, 9.833, 8.485], [7.873, 4.022, 6.151], [3.852, 9.509, 4.347], [4.25, 5.907, 8.3], [7.761, 6.826, 5.832], [4.576, 1.187, 8.558], [8.727, 7.461, 0.17], [0.304, 8.837, 2.536]], "Sr": [[0.516, 4.298, 9.068], [5.375, 9.749, 0.738], [5.858, 1.66, 3.952], [7.604, 8.064, 3.044], [3.867, 3.768, 0.417], [2.965, 9.296, 7.3]]}}, "run_times": ["a learned potential's quench at 7 K/ps in LAMMPS, 4 melts to a run, 4 runs (396 to 400 atoms): 2,886 to 5,282 s each on 4 vCPUs (AMD EPYC, Intel Xeon).", "a learned potential's quench of 6 small cells in LAMMPS (78 atoms): 278 s on 4 vCPUs (AMD EPYC).", "r²SCAN relaxation, 6 runs (76 to 85 atoms): 27 to 79 s each on 16 vCPUs (AMD EPYC, Intel Xeon).", "r²SCAN single point, 6 runs (76 to 85 atoms): 8 to 12 s each on 16 vCPUs (AMD EPYC).", "HSE06 single point, 6 runs (76 to 85 atoms): 20 to 36 s each on 16 vCPUs (AMD EPYC, Intel Xeon)."]}